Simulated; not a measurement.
{"formula": "Ba3Ge6O9N4", "space_group": "P3", "property": "Bader charges", "method": {"name": "r²SCAN, with Bader's analysis of the density", "program": "our DFT code", "known_error": "In our tests on over 100 crystals, our DFT code's and VASP's mean charges of an element differed by 0.01 e in the median, and by about 0.3 e at most, in perchlorates, where our DFT code's match a calculation with all the electrons."}, "notes": ["A Bader charge is not an oxidation state: in a salt it's usually smaller, and in an alloy it also counts how the atoms share the space.", "Our own script averages the atoms' charges, and gives any maximum of the density on a bond between two like atoms of a non-metal or metalloid to those atoms.", "The remaining notes are on the crystal's structure and ground state.", "The gap in r²SCAN is typically 20 to 30% too narrow, by our tests."], "structure": {"cell": {"a": 7.54, "c": 6.974}, "sites": [["Ba", "1a", 0, 0, 0], ["Ba", "1b", "1/3", "2/3", 0.1364], ["Ba", "1c", "2/3", "1/3", 0.1728], ["Ge", "3d", 0.037, 0.7818, 0.4745], ["Ge", "3d", 0.4456, 0.0672, 0.6996], ["O", "3d", 0.0043, 0.3745, 0.9327], ["O", "3d", 0.1165, 0.42, 0.5178], ["O", "3d", 0.2935, 0.2886, 0.2378], ["N", "1a", 0, 0, 0.5334], ["N", "3d", 0.4197, 0.2936, 0.6432]], "relaxed_in": "r²SCAN", "starting_structure": "a guess, made by putting other elements into another crystal's structure, and relaxing or resizing it with learned potentials"}, "values": {"mean_charges_e": {"Ba": 1.66, "Ge": 2.3, "O": -1.34, "N": -1.69}, "mean_basin_volumes_Å3": {"Ba": 25.7, "Ge": 8.3, "O": 17.1, "N": 15.7}}, "ground_state": {"method": "r²SCAN", "program": "our DFT code", "energy_above_hull_meV_per_atom": 1, "magnetic_order": "none"}, "run_times": {"this_property": ["Our DFT code, r²SCAN single point with Bader charges (22 atoms, 150 k-points): 16 s on 16 vCPUs (AMD EPYC)."]}}